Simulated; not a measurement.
{"subject": "Segregation of La to the Σ3 (111)[1-10] symmetric tilt boundary of Cu (fcc)", "series": ["Guests at the Σ3 (111)[1-10] symmetric tilt boundary of Cu (fcc), in which the guest changes", "La at the grain boundaries of Cu (fcc), in which the boundary changes", "La at the Σ3 (111)[1-10] symmetric tilt boundary of fcc metals, in which the host changes"], "method": "Plane-wave PAW r²SCAN, at a cutoff of 450 eV, with no spin–orbit coupling, zero-point energy or entropy. The periodic cell has 144 sites and one guest for every 0.66 nm² of the boundary, 8.8 Å from its images. Its size is fixed, and its second boundary, whose atoms are held, is 12.4 Å away. The learned potential PET-MAD proposed forms at the boundary from 15 starts. r²SCAN relaxed 2 of those forms, mostly the likeliest to be lowest. The perfect crystal, in a cell of 108 sites, was searched likewise. The starts had the guest both on sites and in holes, and an atom that it replaces goes to the perfect crystal. A guest beside a vacancy wasn't tried, and a large one may lie lower there. Relaxations ran to 0.015 eV/Å, looser than the program's default, on 6 k-points with a Gaussian smearing of 0.25 eV. Each energy is a single point on 35 k-points, at a smearing of 0.15 eV, with a search for lower electronic states, extrapolated to no smearing. In those the program solves a few k-points and interpolates to the rest, which isn't its default, and the search's trials take a coarser mesh. The other cells' meshes are about as dense. The other methods are such single points on r²SCAN's lowest structures, scaled to their own volume of Cu: PBEsol (360 eV, lengths × 0.9964) and RPBE (360 eV, lengths × 1.0269). Neighbours are an element's atoms up to 1.25 times as far as its nearest. A segregation energy is a form's energy less that of the guest's lowest form in the perfect crystal, so a negative one means that the boundary binds it. Whether the guest would dissolve or precipitate isn't tested.", "known_errors": "In our tests on 14 cases in metals, twice the area moved the lowest segregation energy by 0.04 eV on average (6% of the mean size, and at most 0.20 eV), and the change in the work of separation by 0.05 eV on average (5% of the mean size, and at most 0.39 eV). Harder searches on other potentials found a form over 0.05 eV lower, in the bulk or at the boundary, in none of 40 random cases, and on the faces in 1 of 40.", "lab_check": "This sort missed its lab check, of segregation energies in metals. Differences between guests' enthalpies in one metal were off by 0.43 eV, or 139% of their measured size. The median of three of our higher-energy boundaries stood for a polycrystal. Ours is the lowest site's energy at 0 K, while a measurement is made hot, and averages over many sites.", "clean_boundary": {"method": "r²SCAN", "crystal": "fcc", "sigma": 3, "disorientation_deg": 60.0, "energy_J_m2": 0.024, "excess_volume_A": -0.0, "work_of_separation_J_m2": 3.15, "roomiest_hole_radius_A": 1.79, "roomiest_hole_radius_in_the_bulk_A": 1.79, "repeat_in_coincidence_cells": 1, "found_by": "A search of 3,379 trials on interatomic potentials, ranked by the learned PET-MAD, varied the grains' slide, the boundary's number of atoms and its repeat, at the crystal's composition. r²SCAN relaxed the lowest candidates, and this is the lowest of those that ended soundly, or the simplest that ties with it."}, "in_the_perfect_crystal": [{"form": "in place of Cu", "r²SCAN": {"site_without_the_guest": {"neighbours": "12 Cu at a mean 2.53 Å", "Voronoi_volume_A3": 11.4}, "guest_to_neighbours_A": {"Cu": [2.72, 2.72, 2.72, 2.72, 2.72, 2.72, 2.72, 2.72, 2.72, 2.72, 2.72, 2.72]}, "guest_Voronoi_volume_A3": 14.3, "largest_move_of_the_host_A": 0.2, "guest_Bader_charge_e": 1.11}}], "at_the_boundary": [{"form": "in place of Cu, 2.1 Å from the plane", "such_places_per_nm2": 36.13, "r²SCAN": {"site_without_the_guest": {"neighbours": "12 Cu at a mean 2.53 Å", "Voronoi_volume_A3": 11.4}, "guest_to_neighbours_A": {"Cu": [2.68, 2.68, 2.68, 2.68, 2.69, 2.69, 2.73, 2.73, 2.73, 2.75, 2.75, 2.75]}, "guest_Voronoi_volume_A3": 14.1, "largest_move_of_the_host_A": 0.24, "guest_Bader_charge_e": 1.09, "segregation_energy_eV": 0.16}}, {"form": "in place of Cu, on the plane", "such_places_per_nm2": 18.06, "r²SCAN": {"site_without_the_guest": {"neighbours": "12 Cu at a mean 2.53 Å", "Voronoi_volume_A3": 11.4}, "guest_to_neighbours_A": {"Cu": [2.68, 2.68, 2.69, 2.69, 2.69, 2.69, 2.75, 2.75, 2.75, 2.75, 2.75, 2.75]}, "guest_Voronoi_volume_A3": 14.2, "largest_move_of_the_host_A": 0.24, "guest_Bader_charge_e": 1.11}}], "lowest_form": {"segregation_energy_eV": {"r²SCAN": 0.16, "PBEsol": 0.13, "RPBE": 0.13}, "agreement": "The methods agree on the sign. In r²SCAN, PBEsol and RPBE the guest prefers the bulk. They span 0.03 eV, or 19% of the largest."}, "cohesion": {"method": "The cell is parted at the weakest cut that was found for the clean boundary (others may be as weak) by 13 Å of vacuum, with a dipole correction, and relaxed. The change in the work of separation is the guest's energy on the faces less that in its lowest form at the boundary (Rice and Wang's measure), so a positive one strengthens it and a negative one embrittles it. This is ideal brittle parting, with no plasticity, and it matters only as far as the guest gathers there. r²SCAN relaxed 1 of the potential's forms on the faces.", "lab_check": "This sort passed its lab check, of the sign of a guest's effect on cohesion in metals. Most of those measurements are loose, and the size of the change is unchecked.", "with_the_guest_in_its_lowest_form_on_or_just_under_either_face": {"form": "in place of Cu, 1.2 Å beyond the outermost plane of a face", "r²SCAN": {"site_without_the_guest": {"neighbours": "9 Cu at a mean 2.52 Å"}, "guest_off_that_site_A": 1.22, "guest_to_neighbours_A": {"Cu": [2.87, 2.87, 2.87, 2.87, 2.87, 2.87, 3.5, 3.5, 3.51]}, "largest_move_of_the_host_A": 0.07, "guest_Bader_charge_e": 1.42, "change_in_work_function_eV": -1.64, "segregation_energy_eV": -3.3}, "change_in_work_of_separation_eV_per_guest": {"r²SCAN": -3.45, "PBEsol": -3.21, "RPBE": -2.6}, "at_this_coverage": {"r²SCAN": {"J_m2": -0.83, "percent_of_the_clean_work": -26.4}}, "agreement": "The methods agree on the sign. In r²SCAN, PBEsol and RPBE it lowers the work of separation of the boundary. They span 0.85 eV, or 25% of the largest."}, "with_the_guest_left_where_that_cut_finds_it": "the same form"}, "structure": {"about": "The lowest form at the boundary, relaxed in r²SCAN, in Å, from the guest outwards. The boundary is normal to z.", "cell": [[7.585, -4.379, 0.0], [7.585, 4.379, 0.0], [0.0, 0.0, 24.772]], "atoms": "La 0.00 0.00 0.00; Cu -2.68 0.00 -0.02; Cu -1.34 2.32 -0.02; Cu 1.34 -2.33 -0.02; Cu 2.68 0.01 -0.02; Cu -1.34 -2.33 -0.02; Cu 1.35 2.32 -0.02; Cu 1.36 -0.79 2.23; Cu -1.37 -0.79 2.23; Cu 0.00 1.58 2.23; Cu -1.35 0.78 -2.27; Cu 1.36 0.77 -2.27; Cu 0.01 -1.56 -2.27; Cu 0.00 -2.89 2.07; Cu 2.50 1.45 2.07; Cu -2.51 1.45 2.08; Cu 0.00 2.88 -2.10; Cu -2.49 -1.45 -2.10; Cu 2.51 -1.45 -2.10; Cu 0.00 0.00 4.17; Cu -3.79 -2.19 -0.02; Cu 0.00 4.37 -0.02; Cu 3.79 -2.19 -0.02; Cu 3.82 -0.74 2.08; Cu -3.82 -0.74 2.08; Cu -3.81 0.75 -2.12; Cu 3.83 0.75 -2.12; Cu 0.01 1.46 -4.22; Cu -1.26 -0.74 -4.22; Cu 1.28 -0.74 -4.22; Cu -1.26 -2.22 4.19; Cu 1.30 2.20 4.19; Cu 1.26 -2.22 4.19; Cu 2.56 0.02 4.19; Cu -2.55 0.02 4.19; Cu -1.29 2.20 4.19; Cu -5.05 0.00 -0.02; Cu 5.06 0.00 -0.02; Cu -2.57 1.48 -4.24; Cu 2.58 1.48 -4.24; Cu 0.01 -2.98 -4.24; Cu 5.03 1.44 2.08; Cu -5.04 1.44 2.08; Cu -5.02 -1.45 -2.12; Cu 5.03 -1.45 -2.12; Cu -1.26 3.63 -4.18; Cu -3.77 -0.72 -4.18; Cu 1.28 3.63 -4.18; Cu -2.50 -2.92 -4.18; Cu 2.52 -2.92 -4.18; Cu 3.79 -0.72 -4.18; Cu -3.77 -2.18 4.15; Cu 0.00 4.36 4.15; Cu 3.78 -2.18 4.15; Cu 0.01 -0.01 -6.27; Cu -1.26 0.73 6.22; Cu 0.01 -1.47 6.22; Cu 1.27 0.73 6.22; Cu -5.05 0.00 4.15; Cu 5.06 0.00 4.15; Cu 6.31 -0.70 2.08; Cu -6.32 -0.70 2.08; Cu -6.32 0.69 -2.12; Cu 6.33 0.69 -2.12; Cu -2.52 0.00 -6.25; Cu -1.26 2.18 -6.25; Cu 1.28 2.18 -6.25; Cu -1.25 -2.20 -6.25; Cu 2.55 0.00 -6.25; Cu 1.28 -2.20 -6.25; Cu -2.51 -1.46 6.22; Cu 0.01 2.91 6.22; Cu 2.53 -1.46 6.22; Cu -3.79 0.73 6.22; Cu 3.81 0.73 6.22; Cu -3.76 -2.19 -6.26; Cu 0.01 4.35 -6.26; Cu 3.79 -2.19 -6.26; Cu -5.04 -0.01 -6.24; Cu 5.07 -0.01 -6.24; Cu -5.04 -1.46 6.22; Cu 5.05 -1.46 6.22; Cu -1.25 -0.74 8.27; Cu 0.01 1.45 8.27; Cu 1.27 -0.73 8.27; Cu -1.25 0.72 -8.30; Cu 0.02 -1.47 -8.30; Cu 1.28 0.72 -8.30; Cu -2.52 1.46 8.27; Cu 0.01 -2.93 8.27; Cu 2.54 1.46 8.27; Cu -2.51 -1.47 -8.30; Cu 0.02 2.90 -8.30; Cu 2.54 -1.47 -8.31; Cu -6.32 0.71 6.22; Cu 6.33 0.71 6.22; Cu -3.78 -0.73 8.27; Cu -1.26 3.64 8.27; Cu -2.52 -2.92 8.27; Cu 1.27 3.64 8.27; Cu 3.80 -0.73 8.27; Cu -2.51 2.91 -8.30; Cu -3.78 0.72 -8.30; Cu 3.81 0.72 -8.30; Cu -5.05 1.46 8.27; Cu -5.04 -1.47 -8.30; Cu 0.01 -0.01 10.32; Cu -6.30 0.72 -8.30; Cu 0.02 1.45 -10.35; Cu -1.24 -0.74 -10.35; Cu 1.29 -0.74 -10.35; Cu 6.34 0.72 -8.30; Cu -2.51 -0.01 10.32; Cu -1.25 2.18 10.32; Cu -1.25 -2.20 10.32; Cu 1.28 2.18 10.32; Cu 1.28 -2.20 10.32; Cu 2.54 -0.01 10.32; Cu -2.51 1.45 -10.35; Cu 0.02 -2.93 -10.35; Cu 2.55 1.45 -10.35; Cu -3.77 -0.74 -10.35; Cu -1.24 3.64 -10.35; Cu -2.51 -2.93 -10.35; Cu 3.82 -0.74 -10.35; Cu -3.78 2.18 10.32; Cu -3.78 -2.20 10.32; Cu 0.01 4.37 10.32; Cu -5.04 -0.01 10.31; Cu 5.07 -0.01 10.31; Cu -5.03 1.45 -10.35; Cu -6.30 -0.74 -10.35; Cu -1.25 0.72 12.36; Cu 0.02 -1.47 12.37; Cu 1.28 0.72 12.37; Cu -2.51 -1.47 12.36; Cu 0.02 2.91 12.37; Cu 2.54 -1.47 12.37; Cu -3.78 0.72 12.36; Cu -2.51 2.91 12.36; Cu 3.81 0.72 12.37; Cu -5.04 -1.47 12.36; Cu -6.30 0.72 12.37; Cu 6.34 0.72 12.36"}, "run_times": ["relaxations with the learned potential PET-MAD, which propose the guest's sites, 3 runs (108 to 144 atoms): 110 to 272 s each on 16 vCPUs (AMD EPYC, Intel Xeon).", "r²SCAN relaxation, 8 runs (108 to 144 atoms): 95 to 1,342 s each on 8 vCPUs (AMD EPYC, AMD EPYC 9755, Intel Xeon).", "r²SCAN single point, with a search for lower electronic states, in the DFT code, 6 runs (108 to 144 atoms): 354 to 983 s each on 16 vCPUs (AMD EPYC, Intel Xeon, Intel Xeon 6975P-C).", "PBEsol stresses of the perfect crystal, for its lattice, in the DFT code (1 atoms): 4 s on 16 vCPUs (AMD EPYC).", "PBEsol single point, with a search for lower electronic states, in the DFT code, 2 runs (108 atoms): 319 to 762 s each on 8 vCPUs (AMD EPYC, Intel Xeon).", "RPBE stresses of the perfect crystal, for its lattice, in the DFT code (1 atoms): 5 s on 16 vCPUs (AMD EPYC).", "RPBE single point, with a search for lower electronic states, in the DFT code, 2 runs (108 atoms): 466 to 1,022 s each on 8 vCPUs (AMD EPYC, Intel Xeon).", "PBEsol single point, with a search for lower electronic states, in the DFT code, 2 runs (144 atoms): 28 to 38 s each on one H100.", "PBEsol single point, with a search for lower electronic states, in the DFT code (144 atoms): 351 s on 16 vCPUs (AMD EPYC).", "RPBE single point, with a search for lower electronic states, in the DFT code, 2 runs (144 atoms): 29 to 47 s each on one H100.", "RPBE single point, with a search for lower electronic states, in the DFT code (144 atoms): 362 s on 16 vCPUs (AMD EPYC).", "r²SCAN relaxation (144 atoms): 144 s on 16 vCPUs (AMD EPYC).", "r²SCAN relaxation, 2 runs (144 atoms): 12 to 19 s each on one H100.", "r²SCAN single point, with a search for lower electronic states, in the DFT code (144 atoms): 65 s on one H100.", "PBEsol single point, with a search for lower electronic states, in the DFT code (144 atoms): 35 s on one H200.", "RPBE single point, with a search for lower electronic states, in the DFT code (144 atoms): 42 s on one H200."]}